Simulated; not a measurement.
{"property": "cleavage with guests", "host": "SiC", "host_structure": "4H", "plane": "(0 0 0 1)", "guest": "H between sites", "coverage": "24.4 per nm², which is 2 in 1 of the plane's own cells", "series": ["The cleavage of 4H-SiC on (0 0 0 1), with guests between sites, 2 in 1 cell", "The cleavage of 4H-SiC on (0 0 0 1), with H between sites"], "definition": "The guests lie in an ordered sheet at the cut. The work of separation is the energy to part the crystal at a cut, per unit area, and so is the sum of the two new faces' energies. The rigid one moves the two sides apart with no atom relaxed, and the traction is its slope with the opening. The relaxed work's change for each guest is the guest's energy on the new face less that in the crystal, which is the segregation energy in Rice and Wang's theory of embrittlement. A negative one weakens the crystal. The number of guests is fixed, as in a fast fracture, and every cell is neutral. The relaxed work takes them from their lowest form in the crystal to their lowest on a face, and the rigid one parts the crystal as it has relaxed around them. The rigid values are those of one cut. The cut one layer further along, or one that leaves the guests on the other half, can be weaker. Other defects of the same atoms in the crystal, such as a guest on a host atom's site, with that atom pushed out, weren't searched, and may be lower. The z axis is the plane's normal, so a slab's upper face is (0 0 0 1).", "method": "r²SCAN in VASP 6.6.1 (a patched build), on 16 sites that are 20.1 Å thick, in a cell of 3.08 × 3.08 Å at 60°, with about 12.5 Å of vacuum once they're apart. The learned potential PET-MAD ranked the plane's cuts, of which r²SCAN's lowest was taken, and searched the clean faces for a reconstruction in this cell. It then relaxed the guest from a grid over the faces and from just under them, with the second on either face or in a molecule, and from the crystal's empty spheres and bonds near the cut, in 464 relaxations. r²SCAN relaxed the lowest forms, and every value and structure here is DFT's. In the crystal the plane's lattice and the cell's lean were held, and its height relaxed on the coarser mesh, so the traction at no opening isn't quite zero. The guest was given no moment of its own in its relaxations. Proposed forms in which a layer peels off were left out, since in a metastable crystal they begin another phase. So were clean faces on which the search's heat or hard shakes had put an atom on another element's site, or sunk one metal below another, which takes diffusion. The slab's middle, with 4 of its atoms, was held as in the crystal. The rest was relaxed on 48 k-points, and the energy is on 121 k-points, with Gaussian smearing of 0.1 eV and, where its faces differ, a dipole correction. A relaxation had that only if the slab has a gap and its two vacuum levels differ by over 1 eV. The closed cell has the same points in the plane, and its cut was opened by lengthening its third vector, with fewer points along that as it opens. All values are from plane waves to 600 eV and the PAW datasets Si, C_GW_new and H_GW. Stresses were corrected for the basis's Pulay stress. Moments, parallel on each face, were tried on the atoms that lose bonds, in the rigid cut and in any low slab with a gap under 0.6 eV. A magnetic state is given if it's over 4 meV lower, so where moments are just setting in, a traction can be too high by a few per cent of the peak. PBEsol and r²SCAN+rVV10 repeated the key energies, and the traction at r²SCAN's peak, as single points on its structures, strained to their own lattices, but for r²SCAN+rVV10, which is on r²SCAN's. HSE06 repeated the relaxed work on the unstrained structures and 25 k-points, with r²SCAN's change to the finer mesh added. The other functionals had the starting moments of r²SCAN's magnetic states, and tried no others. Bader's charges are from critic2. Neighbours are listed out to 2.30 Å, or to 1.22 times the nearest one's distance if that is more, and gaps are those on the k-mesh. There is no spin–orbit coupling, zero-point motion or temperature.", "known_errors": "Values of this sort haven't been checked against measurements. In a few tests, a finer k-mesh, a thicker slab or single points in a second code, our DFT code, moved a guest's change in the relaxed work by about 0.01 eV, or under 1% of its cell's work. A harder search of 9 random cases moved none by over 0.01 eV. Those forms are included, but a face, or a guest on a site, may have a lower one too. The changes in the rigid work and the traction depend far more on the guest's form, and on how it lies to the cut: with N in AlN, two equally low forms give the first as 0.0 and −1.0 eV. ", "doubts": ["The cut's two faces differ, and charge or a field can pass between them through so thin a slab. The work may then depend on its thickness.", "Some of these results are doubtful; see the notes after them."], "change_in_the_relaxed_work_eV_per_guest": {"r2SCAN": -1.77, "PBEsol": -1.88, "r2SCAN+rVV10": -1.84, "HSE06": -1.83}, "agreement_on_that_change": "The methods agree on the sign. They span 0.11 eV, or 6% of their mean size.", "change_in_the_relaxed_work_percent": {"r2SCAN": -98.9, "PBEsol": -99.0, "r2SCAN+rVV10": -96.7, "HSE06": -99.1}, "change_in_the_rigid_work_eV_per_guest": {"r2SCAN": -1.89, "PBEsol": -2.0, "r2SCAN+rVV10": -1.97}, "change_in_the_peak_traction_percent": {"r2SCAN": -99.4, "PBEsol": -99.5, "r2SCAN+rVV10": -98.2}, "agreement_on_the_traction's_change": "The methods agree on the sign. They span 1.3 percentage points, or 1% of their mean size.", "relaxed_work_of_separation_J_per_m2": {"with_guests": {"r2SCAN": 0.079, "PBEsol": 0.073, "r2SCAN+rVV10": 0.244, "HSE06": 0.063}, "clean": {"r2SCAN": 6.99, "PBEsol": 7.4, "r2SCAN+rVV10": 7.44, "HSE06": 7.22}}, "peak_traction_GPa": {"with_guests": {"r2SCAN": 0.35, "PBEsol": 0.29, "r2SCAN+rVV10": 1.02}, "clean": {"r2SCAN": 57.3, "PBEsol": 55.6, "r2SCAN+rVV10": 58.2}}, "cut": {"bonds_broken_in_the_cell": "1 Si–C of 1.89 Å", "outermost_atoms": "1 Si on the upper face and 1 C on the lower", "gap_between_its_atomic_planes_ang": 1.89}, "perfect_crystal_r2SCAN": {"space_group": "P6_3mc (186)", "conventional_cell_to_which_the_indices_refer": {"a_ang": 3.076, "c_ang": 10.073, "gamma": 120.0}, "gap_eV": 2.61, "atoms": [{"element": "C", "neighbours_ang": "3 Si at 1.882, 1 Si at 1.894", "bader_charge_e": -2.76}, {"element": "Si", "neighbours_ang": "4 C at 1.884", "bader_charge_e": 2.76}]}, "guest_in_the_crystal_r2SCAN": {"guests": [{"distance_from_the_cut's_middle_ang": 1.44, "neighbours_ang": "1 C at 1.101", "bader_charge_e": 0.02}, {"distance_from_the_cut's_middle_ang": 1.05, "neighbours_ang": "1 Si at 1.493", "bader_charge_e": -0.67}], "expansion_along_the_normal_on_the_coarser_mesh_ang": 3.12, "gap_eV": 2.52, "starts_on_the_coarser_mesh": [{"start": "one of the search's", "ended": "as the one given"}, {"start": "one of the search's", "energy_eV": 0.0}, {"start": "one of the search's", "energy_eV": 0.01}, {"start": "a shake of the best", "energy_eV": 0.0}], "structure": {"cell_ang": [[3.076, 0.0, 0.0], [1.538, 2.664, 0.0], [0.0, 0.0, 23.268]], "atoms_ang": ["C -1.472 0.927 2.453", "Si 0.066 0.039 3.033", "C 0.066 0.039 4.926", "Si -1.472 -0.849 5.552", "C -1.472 -0.849 7.451", "Si 0.066 0.039 8.070", "C 0.066 0.039 9.962", "Si -1.472 0.927 10.588", "C -1.472 0.927 12.487", "Si 0.066 0.039 13.106", "C 0.066 0.039 14.998", "Si -1.472 -0.849 15.624", "C -1.472 -0.849 17.523", "Si 0.066 0.039 18.142", "C 0.066 0.039 20.036", "Si -1.472 0.927 20.645", "H 1.605 0.927 1.352", "H -1.472 -4.402 22.138"]}}, "guest_on_a_face_r2SCAN": {"guests": [{"face": "upper", "height_over_the_host's_outermost_atom_ang": 1.49, "neighbours_ang": "1 Si at 1.489", "bader_charge_e": -0.66}, {"face": "lower", "height_over_the_host's_outermost_atom_ang": 1.1, "neighbours_ang": "1 C at 1.101", "bader_charge_e": 0.01}], "slab_gap_eV": 2.68, "ionisation_energy_of_the_highest_filled_level_which_may_be_a_surface_state_eV": {"upper_face": 6.17, "lower_face": 3.86}, "starts_on_the_coarser_mesh": [{"start": "one of the search's", "ended": "as the one given"}, {"start": "a shake of the best", "energy_eV": 0.0}, {"start": "the parted crystal", "energy_eV": 0.0}], "structure": {"cell_ang": [[3.076, 0.0, 0.0], [1.538, 2.664, 0.0], [0.0, 0.0, 30.8]], "atoms_ang": ["C -1.538 0.888 6.287", "Si 0.001 -0.001 6.877", "C 0.001 -0.001 8.761", "Si -1.538 -0.889 9.396", "C -1.538 -0.889 11.286", "Si 0.001 -0.001 11.913", "C 0.001 -0.001 13.798", "Si -1.538 0.888 14.429", "C -1.538 0.888 16.323", "Si 0.001 -0.001 16.947", "C 0.001 -0.001 18.831", "Si -1.538 -0.889 19.466", "C -1.538 -0.889 21.356", "Si 0.001 -0.001 21.984", "C 0.001 -0.001 23.869", "Si -1.538 0.888 24.487", "H 3.077 3.552 25.975", "H 3.077 3.552 5.186"]}}, "clean_slab_r2SCAN": {"slab_gap_eV": 0.0, "work_function_eV": {"upper_face": 5.21, "lower_face": 4.76}, "moment_muB_per_cell": 1.97, "largest_move_from_the_crystal's_sites_ang": 0.16}, "rigid_opening_with_guests_r2SCAN": {"columns": ["opening_ang", "energy_J_per_m2", "traction_GPa", "gap_eV"], "rows": ["0 | 0.0 | 0.1 | 2.52", "0.25 | 0.004 | 0.26 | 2.58", "0.45 | 0.009 | 0.33 | 2.62", "0.52 | 0.011 | 0.35 | 2.63", "0.65 | 0.014 | 0.33 | 2.65", "0.9 | 0.02 | 0.26 | 2.69", "1.4 | 0.03 | 0.22 | 2.76", "2.2 | 0.04 | 0.14 | 2.82", "apart | 0.094 | – | 2.41"]}, "rigid_opening_clean_r2SCAN": {"columns": ["opening_ang", "energy_J_per_m2", "traction_GPa", "gap_eV", "largest_moment_muB"], "rows": ["0 | 0.0 | 0.04 | 2.69 | –", "0.25 | 0.71 | 47.3 | 2.35 | –", "0.45 | 1.774 | 56.8 | 1.92 | –", "0.52 | 2.174 | 57.3 | 1.79 | –", "0.65 | 2.913 | 56.2 | 1.56 | –", "0.9 | 4.247 | 50.0 | 1.18 | –", "1.4 | 6.235 | 24.5 | 0.7 | 0.29", "2.2 | 7.196 | 5.19 | 0.64 | 0.42", "apart | 7.498 | – | 0.18 | 0.45"]}, "notes_on_the_results": {"doubts": ["The guests by themselves part the crystal by 3.1 Å, so the work is only what is left of it. A work under about 0.02 J/m², or a traction under about 0.5 GPa, is within its error of zero."]}, "run_times": ["r²SCAN relaxation of the crystal, in VASP (8 atoms): 276 s on 16 vCPUs (AMD EPYC).", "a search of cuts and their faces on the learned potential PET-MAD (16 atoms): 261 s on 16 vCPUs (AMD EPYC).", "r²SCAN relaxation of a slab, in VASP, 8 runs (16 to 18 atoms): 118 to 1,240 s each on 16 vCPUs (AMD EPYC, Intel Xeon).", "r²SCAN relaxation of a slab, from a shake, in VASP, 2 runs (16 to 18 atoms): 550 to 1,678 s each on 16 vCPUs (AMD EPYC).", "a search of faces in a wider cell on the learned potential PET-MAD (16 atoms): 211 s on 16 vCPUs (AMD EPYC).", "r²SCAN trial of moments, in VASP, 2 runs (16 to 18 atoms): 211 to 1,066 s each on 16 vCPUs (Intel Xeon).", "a search of a guest's sites on the learned potential PET-MAD (16 atoms): 162 s on 16 vCPUs (AMD EPYC).", "r²SCAN single point of the closed cell, in VASP, 5 runs (16 to 18 atoms): 25 to 132 s each on 16 vCPUs (AMD EPYC).", "r²SCAN single point of a slab, in VASP, 7 runs (16 to 18 atoms): 92 to 1,039 s each on 16 vCPUs (AMD EPYC, Intel Xeon).", "r²SCAN single point of a partly opened cut, in VASP, 14 runs (16 to 18 atoms): 78 to 366 s each on 16 vCPUs (AMD EPYC, Intel Xeon).", "PBEsol relaxation of the crystal, in VASP (8 atoms): 67 s on 16 vCPUs (AMD EPYC).", "PBEsol single point of the closed cell, in VASP, 2 runs (16 to 18 atoms): 38 to 89 s each on 16 vCPUs (AMD EPYC).", "PBEsol single point of a slab, in VASP, 6 runs (16 to 18 atoms): 64 to 475 s each on 16 vCPUs (AMD EPYC, Intel Xeon).", "PBEsol single point of a partly opened cut, in VASP, 2 runs (16 to 18 atoms): 33 to 42 s each on 16 vCPUs (AMD EPYC).", "r²SCAN+rVV10 single point of the closed cell, in VASP, 2 runs (16 to 18 atoms): 63 to 151 s each on 16 vCPUs (AMD EPYC).", "r²SCAN+rVV10 single point of a slab, in VASP, 6 runs (16 to 18 atoms): 112 to 1,244 s each on 16 vCPUs (AMD EPYC, Intel Xeon).", "r²SCAN+rVV10 single point of a partly opened cut, in VASP, 2 runs (16 to 18 atoms): 139 to 229 s each on 16 vCPUs (AMD EPYC).", "HSE06 single point of the closed cell, in VASP, 2 runs (16 to 18 atoms): 151 to 306 s each on 32 vCPUs (AMD EPYC).", "HSE06 single point of a slab, in VASP, 2 runs (16 to 18 atoms): 235 to 675 s each on 32 vCPUs (AMD EPYC).", "a search of a guest's sites in the crystal on the learned potential PET-MAD (16 atoms): 130 s on 16 vCPUs (AMD EPYC).", "r²SCAN relaxation of the crystal with its guest, in VASP, 3 runs (18 atoms): 216 to 396 s each on 16 vCPUs (AMD EPYC).", "r²SCAN relaxation of the crystal with its guest, from a shake, in VASP (18 atoms): 453 s on 16 vCPUs (AMD EPYC).", "r²SCAN single point of a slab, in VASP (18 atoms): 101 s on 32 vCPUs (AMD EPYC)."]}